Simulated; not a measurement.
{"property": "how strain changes a point defect's energies", "host": "α-quartz", "formula": "SiO2", "defect": "Te on a site of O", "symbol": "Te_O", "method": "Plane-wave PAW DFT, in a supercell of 144 sites with one k-point away from Γ, Gaussian smearing of 0.01 eV and no symmetry, at 0 K and without vibrations, dispersion or spin–orbit coupling. Each charge starts from its own lowest site, structure and spin, which a search of many sites, rebonded shapes and random moves had found in r²SCAN and HSE06, without strain. HSE06 relaxed the atoms to 0.005 eV/Å without strain, and to 0.01 at each strain of the series. DD-r²SCAN and r²SCAN each moved the atoms again, without strain. Each method has its own lattice and elastic constants, and its cutoff's middle is 510 eV in HSE06, 570 eV in DD-r²SCAN and 570 eV in r²SCAN. DD-r²SCAN is a dielectric-dependent global hybrid on r²SCAN, whose 41.7% of exact exchange is the inverse of r²SCAN's optical permittivity. G₀W₀ gives only the slope of the host's gap, on r²SCAN's orbitals and lattice and among 4×4×2 k-points, and warned that its gap or screening isn't converged. Each relaxed cell was searched for lower electronic states, with an open shell's net spin held. A strained one starts from the unstrained structure and magnetic order, so another form may come lower under strain. Dipoles come from the stress less the perfect supercell's, averaged over the defect's own symmetry. Charged formation energies have Kumagai and Oba's correction, with r²SCAN's static permittivity and its slope in the strain. Their dipoles take the band edge's own slope, in place of the program's estimated offset.", "known_error": "Against measurements, and as a share of their mean size, HSE06 missed the volumes of 12 dopants in Si, Ge, GaAs and diamond by 20% on average, the pressure shifts of 16 levels in Si, Ge, GaAs and InP by 19%, and the traceless dipoles of 6 defects in Si and diamond by 26%, with every clear sign right. Most of those levels' shifts are largely the band's own. No other host was checked, and so no oxide or nitride.", "definitions": "Strain and stress are positive in tension. The conventional cell's a lies along x and its b in the plane of x and y, and tensors are listed as xx, yy, zz, yz, xz and xy. The elastic dipole is minus the formation energy's slope in the strain, with the atoms' chemical potentials fixed. The relaxation volume is that energy's slope in the pressure, where 1 Å³ is 6.24 meV/GPa. It's the crystal's change of volume at a fixed number of sites. An atom's listed neighbours are only its nearest, and may leave out bonds that are over about a tenth longer. A charged defect's values depend on where its electrons go, and have the Fermi level tied to the valence band's top unless they name the conduction band. Where a strain splits either edge, dipoles and slopes take its mean, while the series takes the highest valence state and the lowest conduction one. Under biaxial strain the crystal is a film on the named plane with a free face, and under uniaxial stress a bar along the named direction with free sides, both by linear elasticity. Slopes are for the printed orientation under each equivalent plane or direction. The series takes at each sign the one that lowers the energy most, as if the defect could turn. Each charge is oriented and turned by itself, so the difference of two charges' printed slopes needn't be a level's. The values hold only for the printed form and its copies under the host's symmetry. Any form on an unlike site or along an unlike bond wasn't strained, though it can lie close in energy and have slopes of the other sign.", "notes": ["In this host relaxation volumes, and the slopes that follow from them, can depend on the supercell's size. In r²SCAN a larger supercell changed 5 of 14 tested states' relaxation volumes in this host by 12 to 26%.", "A charged state's volume from the pressure series' energies is rough in this host. A level that involves a strongly relaxed state can depend on the cell. ", "By the search it can also take the charge +2 and +3, at which it wasn't strained.", "All the methods share a supercell and k-point that needn't have the host's symmetry. Where an unpaired electron has nearly equal orbitals to choose from, that can pick one or turn the dipole."], "host_crystal": {"space_group": "P3_221", "a_b_c_Å": {"HSE06": [4.982, 4.982, 5.467], "DD-r²SCAN": [4.904, 4.904, 5.392], "r²SCAN": [4.919, 4.919, 5.416]}, "volume_per_atom_Å3": {"HSE06": 13.06, "DD-r²SCAN": 12.48, "r²SCAN": 12.61}, "bulk_modulus_GPa": {"HSE06": 32, "DD-r²SCAN": 36, "r²SCAN": 38}, "elastic_constants_in_HSE06_GPa": {"C11": 87, "C12": -3, "C13": 7, "C14": 20, "C24": -20, "C33": 94, "C44": 55, "C56": 20, "C66": 45}, "band_gap_eV": {"HSE06": 7.7, "DD-r²SCAN": 10.63, "r²SCAN": 6.61}, "gap_under_pressure_meV_per_GPa": {"HSE06": 105.0, "DD-r²SCAN": 129.0, "r²SCAN": 93.1, "G₀W₀": 77.2}, "dipole_to_add_per_unit_charge_for_the_conduction_band_in_HSE06_eV": [3.5, 3.5, 3.0, 0.0, 0.0, 0.0]}, "states": [{"charge": 1, "net_spin_μB": 1, "structure_in_HSE06": {"point_group_within_0.04_Å": "1", "in_words": "One Te lies between the sites, with 2 Si at 2.47 to 2.48 Å. One O lies between the sites, with 2 Si at 1.59 to 1.62 Å. A site of O, which in the perfect crystal has 2 neighbours at a mean 1.61 Å, is empty, with 1 Si at 2.00 Å and 1 Si at 2.21 Å from its middle. A site of O, which in the perfect crystal has 2 neighbours at a mean 1.61 Å, is empty, with 1 Si at 1.65 Å and 1 Si at 1.98 Å from its middle. The host's other largest moves are O by 0.66 Å, Si by 0.61 Å, O by 0.47 Å and Si by 0.40 Å. The largest moments, in μB, are 0.76 on Te.", "nearest_atoms_Å": ["Te 1.23 0.10 0.54", "O -1.46 0.07 -0.90", "Si -0.76 -1.17 -0.20", "Si -2.00 1.16 -1.97", "Si 2.55 -1.35 2.07", "O -2.93 0.31 -2.96", "O 2.66 -0.29 3.25"]}, "Bader_charges_and_volumes_in_HSE06": "Te -0.42 e and 36.1 Å³; O -1.69 e and 17.2 Å³; the perfect host's O -1.68 e and 18.2 Å³; the perfect host's Si +3.35 e and 2.7 Å³", "elastic_dipole_eV": {"HSE06": [12.1, 1.9, 6.8, 0.9, 3.9, 1.5], "DD-r²SCAN": [13.7, 3.6, 8.6, 0.7, 3.9, 1.8], "r²SCAN": [13.5, 4.3, 8.8, 0.2, 3.9, 1.8]}, "relaxation_volume_Å3": {"HSE06": 34.7, "DD-r²SCAN": 38.5, "r²SCAN": 37.3}, "relaxation_volume_with_the_Fermi_level_at_the_conduction_band_Å3": {"HSE06": 51.5, "DD-r²SCAN": 59.1, "r²SCAN": 52.2}, "slopes_of_the_formation_energy": {"meV_per_%_of_biaxial_strain": {"(0 0 1)": {"HSE06": -130, "DD-r²SCAN": -160, "r²SCAN": -157}}, "meV_per_%_of_strain_under_uniaxial_stress": {"[1 0 0]": {"HSE06": -112, "DD-r²SCAN": -123, "r²SCAN": -119}, "[1 1 0]": {"HSE06": -38, "DD-r²SCAN": -45, "r²SCAN": -45}, "[0 1 0]": {"HSE06": -37, "DD-r²SCAN": -37, "r²SCAN": -33}}}}, {"charge": 0, "net_spin_μB": 0, "structure_in_HSE06": {"point_group_within_0.1_Å": "1", "in_words": "One Te lies between the sites, with 2 Si at 2.38 to 2.41 Å. One O lies between the sites, with 2 Si at 1.60 to 1.61 Å. A site of O, which in the perfect crystal has 2 neighbours at a mean 1.61 Å, is empty, with 1 Si at 1.94 Å and 1 Si at 2.16 Å from its middle. A site of O, which in the perfect crystal has 2 neighbours at a mean 1.61 Å, is empty, with 1 Si at 1.67 Å and 1 Si at 1.94 Å from its middle. The host's other largest moves are O by 0.67 Å, Si by 0.56 Å, O by 0.55 Å and O by 0.44 Å.", "nearest_atoms_Å": ["Te -0.67 -1.01 -0.54", "O 0.71 1.29 0.90", "Si 0.00 2.28 1.95", "Si 1.36 0.02 0.17", "Si -0.14 -2.83 -2.02", "O 1.16 2.69 2.98", "O 2.28 0.49 -1.05", "O -1.09 -2.52 -3.28"]}, "Bader_charges_and_volumes_in_HSE06": "Te -1.04 e and 39.8 Å³; O -1.69 e and 17.2 Å³", "elastic_dipole_eV": {"HSE06": [9.7, 11.7, 9.8, 1.4, 3.7, 5.3], "DD-r²SCAN": [11.9, 13.1, 11.5, 1.5, 3.7, 5.4], "r²SCAN": [12.2, 13.2, 11.7, 1.9, 3.1, 5.0]}, "relaxation_volume_Å3": {"HSE06": 52.2, "DD-r²SCAN": 54.5, "r²SCAN": 52.2}, "slopes_of_the_formation_energy": {"meV_per_%_of_biaxial_strain": {"(0 0 1)": {"HSE06": -199, "DD-r²SCAN": -232, "r²SCAN": -227}}, "meV_per_%_of_strain_under_uniaxial_stress": {"[1 0 0]": {"HSE06": -79, "DD-r²SCAN": -86, "r²SCAN": -82}, "[1 1 0]": {"HSE06": -139, "DD-r²SCAN": -146, "r²SCAN": -142}, "[0 1 0]": {"HSE06": -67, "DD-r²SCAN": -66, "r²SCAN": -60}}}}], "levels": [{"transition": "(+1/0)", "above_the_valence_band_eV": {"HSE06": 2.75, "DD-r²SCAN": 4.54, "r²SCAN": 2.07}, "growth_of_its_distance_from_the_valence_band_meV_per_GPa": {"HSE06": 109, "DD-r²SCAN": 100, "r²SCAN": 93}, "growth_of_its_distance_from_the_conduction_band_meV_per_GPa": {"HSE06": -4, "DD-r²SCAN": 29, "r²SCAN": 0}}], "agreement_of_the_methods": "Each of the defect's volumes and slopes has 3 methods. Of the 13 that aren't close to zero, they differ on the sign of 1 (the shift of (+1/0) from the conduction band), and their range is a median 11% of the largest size. They agree on the order of the charges' volumes.", "series_in_HSE06": {"hydrostatic_pressure": {"volume_change_%": [-1.5, 0.0, 1.5], "pressure_GPa": [0.52, 0.0, -0.45], "band_gap_eV": [7.754, 7.702, 7.649], "charge_+1": {"change_in_formation_energy_meV": [108, 0, -94], "the_same_at_the_conduction_band_meV": [160, 0, -148], "mean_distance_from_Te_to_its_2_nearest_Si_Å": [2.469, 2.476, 2.483]}, "charge_0": {"change_in_formation_energy_meV": [160, 0, -152], "mean_distance_from_Te_to_its_2_nearest_Si_Å": [2.39, 2.395, 2.401]}, "(+1/0)_above_the_valence_band_eV": [2.807, 2.754, 2.697]}, "biaxial_strain_on_(0 0 1)": {"strain_%": [-2.0, -1.0, 0.0, 1.0, 2.0], "stress_GPa": [-1.82, -0.88, 0.0, 0.78, 1.53], "volume_change_per_unit_strain": 1.85, "band_gap_eV": [7.834, 7.768, 7.702, 7.633, 7.55], "rise_of_the_valence_top_beyond_its_mean_slope_meV": [-1, -1, 0, 4, 21], "charge_+1": {"change_in_formation_energy_meV": [283, 135, 0, -117, -207], "the_same_at_the_conduction_band_meV": [415, 201, 0, -187, -359], "mean_distance_from_Te_to_its_2_nearest_Si_Å": [2.458, 2.467, 2.476, 2.484, 2.492]}, "charge_0": {"change_in_formation_energy_meV": [423, 205, 0, -193, -374], "mean_distance_from_Te_to_its_2_nearest_Si_Å": [2.381, 2.389, 2.395, 2.402, 2.408]}, "(+1/0)_above_the_valence_band_eV": [2.894, 2.824, 2.754, 2.679, 2.587]}, "uniaxial_stress_along_[1 0 0]_unless_another_is_named": {"strain_%": [-1.0, 0.0, 1.0], "stress_GPa": [-0.8, 0.0, 0.8], "volume_change_per_unit_strain": 0.89, "band_gap_eV": [7.733, 7.702, 7.657], "rise_of_the_valence_top_beyond_its_mean_slope_meV": [0, 0, 13], "charge_+1": {"direction": ["[0 1 0]", null, "[1 0 0]"], "change_in_formation_energy_meV": [39, 0, -98], "the_same_at_the_conduction_band_meV": [70, 0, -143], "mean_distance_from_Te_to_its_2_nearest_Si_Å": [2.473, 2.476, 2.482]}, "charge_0": {"direction": ["[0 1 0]", null, "[1 1 0]"], "change_in_formation_energy_meV": [70, 0, -140], "mean_distance_from_Te_to_its_2_nearest_Si_Å": [2.393, 2.395, 2.4]}, "(+1/0)_above_the_valence_band_eV": [2.786, 2.754, 2.712]}}, "run_times": ["HSE06 relaxation and search for lower states of the perfect supercell, in the DFT code (144 atoms): 24 s on one H200.", "HSE06 relaxation and search for lower states, in the DFT code, 2 runs (144 atoms): 25 to 31 s each on one H100.", "HSE06 relaxations and searches for lower states under strain of the perfect supercell, in the DFT code, 2 runs (144 atoms): 36 to 37 s each on one H100.", "HSE06 relaxations and searches for lower states under strain of the perfect supercell, in the DFT code, 3 runs (144 atoms): 38 to 68 s each on one H200.", "HSE06 relaxations and searches for lower states under strain, in the DFT code, 2 runs (144 atoms): 136 to 139 s each on one H100.", "DD-r²SCAN relaxation and search for lower states of the perfect supercell, in the DFT code (144 atoms): 47 s on one H200.", "DD-r²SCAN relaxation and search for lower states, in the DFT code, 2 runs (144 atoms): 39 to 56 s each on one H100.", "r²SCAN relaxation and search for lower states of the perfect supercell, in the DFT code (144 atoms): 97 s on 8 vCPUs (AMD EPYC).", "r²SCAN relaxation and search for lower states, in the DFT code, 2 runs (144 atoms): 115 to 227 s each on 8 vCPUs (AMD EPYC, Intel Xeon)."]}